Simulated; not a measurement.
{"material": "P2₁/c As₂S₃(010) on P-3m1 Ge₂Sb₂Te₅(0001)", "family": "junctions of semiconductors and insulators", "design": {"substrate": "Ge2Sb2Te5", "film": "As2S3", "fit": 1}, "method": "One abrupt interface between two stoichiometric slabs in vacuum, at 0 K, with the film strained to the substrate. Indices are on the axes of each space group's standard setting. Each crystal was relaxed beforehand in r²SCAN+rVV10 in VASP. The learned potential PET-MAD ranked its faces and endings, and with D3 chose the arrangement, and but for magnetic metals and some other magnets set the film's thinning and inner displacements and each slab's far face, which DFT holds as they are. r²SCAN+rVV10 in our DFT code (PAW, 480 eV, dipole correction) relaxed up to 6 Å on each side of the interface, and the same atoms of each slab alone, for up to three pairs of endings. The values are those of the pair with the highest work of separation less the cost of its two cuts, which is the potential's less what the bare slabs gain in DFT. Band edges are those of the unstrained bulk crystals in HSE06, plus any spin–orbit shift from r²SCAN in VASP, lined up by the atoms' potentials in each slab's middle, and followed to the interface along any field there.", "check_against_measurements": {"summary": "The valence offsets were compared with published measurements on 103 pairs, whatever face was measured, and the conduction offsets on 40, many of them derived from measured gaps. They were 0.91 and 0.93 eV off (root mean square). Half of the valence offsets were within 0.38 eV, but 19 missed by over 1 eV, and the worst by 3.9 eV. Sorted afterwards, those with a face that is said to be made neutral by a partly filled plane, or with a warning of a field, did no better than predicting no change, and those with a gap of over 6 eV were about 1.2 eV off. The work and the dipole are unchecked. About a fifth of the library was added after this comparison: most of its magnets, ordered alloys and semimetals, every crystal of over 24 atoms, and those with Pr, Nd or a noble gas.", "properties": {"valence offset": {"bar": "missed, with a mean error in a change of 0.92 eV, against a bar of 0.35 and 1.76 for predicting no change", "least_change_taken_as_resolved": "0.95 eV"}, "conduction offset": {"bar": "missed, with a mean error in a change of 0.70 eV, against a bar of 0.35 and 1.42 for predicting no change", "least_change_taken_as_resolved": "0.95 eV"}}}, "warnings": ["Spin–orbit coupling may close or invert Ge₂Sb₂Te₅'s gap, which these edges don't allow for, so they may be out by a few tenths of an eV.", "Ge₂Sb₂Te₅ is a small ordered cell, which stands for a crystal whose mixed atoms are usually disordered. Its gap and band edges may differ from a random one's by a few tenths of an eV.", "Nothing tests how far the two crystals would react in time, or whether this interface could be grown. Other faces, endings or oxygen contents can give very different values."], "substrate": {"formula": "Ge2Sb2Te5", "space_group": "P-3m1", "lattice_lengths_A": [4.243, 4.243, 17.33], "face": "(0001)", "cells_in_the_ending": 1, "outer_planes_before_relaxing": "Te, Sb at 1.7 Å", "on_the_relaxed_bare_face": "each element's outermost atom lies at a depth of 0.0 Å for Te, 1.7 Å for Sb and 5.4 Å for Ge", "hse06_gap_eV": 0.33, "r2scan_rvv10_gap_without_spin_orbit_coupling_eV": 0.37, "spin_orbit_coupling_included": true, "bare_ionisation_energy_eV": 4.68, "bare_electron_affinity_eV": 4.35}, "film": {"formula": "As2S3", "space_group": "P2_1/c", "lattice_lengths_A": [4.258, 9.609, 12.206], "face": "(010)", "cells_in_the_ending": 1, "outer_planes_before_relaxing": "S₂, As₂S at 0.9 Å, As₂S at 2.0 Å, S₂ at 2.7 Å", "on_the_relaxed_bare_face": "each element's outermost atom lies at a depth of 0.0 Å for S and 0.6 Å for As", "note": "The lattice lengths are the unstrained crystal's, and the bare levels the strained film's.", "hse06_gap_eV": 2.7, "r2scan_rvv10_gap_without_spin_orbit_coupling_eV": 2.06, "spin_orbit_coupling_included": true, "bare_ionisation_energy_eV": 6.22, "bare_electron_affinity_eV": 3.52}, "fit": "2 cells of As₂S₃(010) on 6 of Ge₂Sb₂Te₅(0001), with [100] along [11-20], in 93.6 Å² and 188 atoms; the film is strained by −0.3% and −3.9% in the plane and +1.9% along its normal", "values": {"valence_offset_eV": -1.41, "conduction_offset_eV": 0.97, "work_of_separation_J_per_m2": 0.28, "shortest_distance_across_A": 3.44, "interface_dipole_eV": 0.13, "alignment": "straddling (type I), with the lower conduction edge in Ge₂Sb₂Te₅ and the higher valence edge in Ge₂Sb₂Te₅"}, "standard_errors": {}, "definitions": {"valence_offset_eV": "The film's valence edge less the substrate's.", "conduction_offset_eV": "The film's conduction edge less the substrate's.", "work_of_separation_J_per_m2": "The energy to part the interface into two relaxed slabs, with the film still strained.", "shortest_distance_across_A": "The shortest distance between an atom of the substrate and one of the film.", "interface_dipole_eV": "How far joining raises the film's levels against the substrate's, from where a common vacuum level puts them."}, "search": ["the learned potential PET-MAD, with D3's dispersion, relaxed 32 placings, and has a work of separation of 0.28 J/m² for this one", "Ge₂Sb₂Te₅ ends, before relaxing and in one cell of its face, in Te, Sb at 1.7 Å", "As₂S₃ ends, before relaxing and in one cell of its face, in S₂, As₂S at 0.9 Å, As₂S at 2.0 Å, S₂ at 2.7 Å"], "other_endings": [], "bonding": "shortest distance across 3.44 Å (S–Te, the film's atom first); contacts within 1.17 times their covalent radii and 0.7 Å of both atoms' shortest: none", "structure": {"cell_A": [[4.243, 0.0, 0.0], [0.0, 22.049, 0.0], [0.0, 0.0, 67.2]], "symbols": "Te Sb Te Ge Te Ge Te Sb Te Te Sb Te Ge Te Ge Te Sb Te Te Sb Te Ge Te Ge Te Sb Te Te Sb Te Ge Te Ge Te Sb Te Te Sb Te Ge Te Ge Te Sb Te Te Sb Te Ge Te Ge Te Sb Te Te Sb Te Ge Te Ge Te Sb Te Te Sb Te Ge Te Ge Te Sb Te Te Sb Te Ge Te Ge Te Sb Te Te Sb Te Ge Te Ge Te Sb Te Te Sb Te Ge Te Ge Te Sb Te Te Sb Te Ge Te Ge Te Sb Te S S As As S S As As S S S S As As S S As As S S S S As As S S As As S S S S As As S S As As S S S S As As S S As As S S S S As As S S As As S S S S As As S S As As S S S S As As S S As As S S", "substrate_atoms": 108, "positions_from_the_learned_potential_A": [[2.12, 1.23, 7.58], [0.01, 0.0, 9.28], [0.0, 2.45, 11.3], [2.12, 1.22, 12.96], [0.0, 0.0, 14.68], [4.24, 2.45, 16.39], [2.12, 1.22, 18.05], [0.0, 0.0, 20.08], [4.24, 2.45, 21.79], [2.12, 1.22, 24.9], [0.0, 0.0, 26.6], [4.24, 2.45, 28.63], [2.12, 1.22, 30.29], [0.0, 0.0, 32.01], [4.24, 2.45, 33.72], [2.11, 1.23, 35.41], [0.0, 0.01, 37.41], [4.23, 2.45, 39.15], [0.0, 4.9, 7.58], [2.13, 3.68, 9.28], [2.12, 6.13, 11.3], [4.24, 4.9, 12.96], [2.12, 3.67, 14.68], [2.12, 6.12, 16.39], [4.24, 4.9, 18.05], [2.12, 3.67, 20.08], [2.12, 6.12, 21.79], [4.24, 4.9, 24.9], [2.12, 3.67, 26.6], [2.12, 6.12, 28.63], [4.24, 4.9, 30.29], [2.12, 3.67, 32.01], [2.12, 6.12, 33.72], [4.24, 4.9, 35.39], [2.12, 3.67, 37.44], [2.1, 6.18, 39.09], [2.12, 8.58, 7.58], [0.01, 7.35, 9.28], [0.0, 9.8, 11.3], [2.12, 8.57, 12.96], [0.0, 7.35, 14.68], [4.24, 9.8, 16.39], [2.12, 8.57, 18.05], [0.0, 7.35, 20.08], [4.24, 9.8, 21.79], [2.12, 8.57, 24.9], [0.0, 7.35, 26.6], [4.24, 9.8, 28.63], [2.12, 8.57, 30.29], [0.0, 7.35, 32.01], [4.24, 9.8, 33.72], [2.11, 8.58, 35.37], [0.01, 7.36, 37.37], [0.01, 9.81, 39.08], [0.0, 12.25, 7.58], [2.13, 11.03, 9.28], [2.12, 13.48, 11.3], [0.0, 12.25, 12.96], [2.12, 11.02, 14.68], [2.12, 13.47, 16.39], [0.0, 12.25, 18.05], [2.12, 11.02, 20.08], [2.12, 13.47, 21.79], [0.0, 12.25, 24.9], [2.12, 11.02, 26.6], [2.12, 13.47, 28.63], [0.0, 12.25, 30.29], [2.12, 11.02, 32.01], [2.12, 13.47, 33.72], [0.0, 12.26, 35.38], [2.12, 11.05, 37.4], [2.12, 13.49, 39.1], [2.12, 15.93, 7.58], [0.01, 14.7, 9.28], [0.0, 17.15, 11.3], [2.12, 15.92, 12.96], [4.24, 14.7, 14.68], [4.24, 17.15, 16.39], [2.12, 15.92, 18.05], [4.24, 14.7, 20.08], [4.24, 17.15, 21.79], [2.12, 15.92, 24.9], [4.24, 14.7, 26.6], [4.24, 17.15, 28.63], [2.12, 15.92, 30.29], [4.24, 14.7, 32.01], [4.24, 17.15, 33.72], [2.12, 15.92, 35.36], [4.24, 14.69, 37.39], [4.24, 17.15, 39.08], [0.0, 19.6, 7.58], [2.13, 18.38, 9.28], [2.12, 20.83, 11.3], [4.24, 19.6, 12.96], [2.12, 18.37, 14.68], [2.12, 20.82, 16.39], [4.24, 19.6, 18.05], [2.12, 18.37, 20.08], [2.12, 20.82, 21.79], [4.24, 19.6, 24.9], [2.12, 18.37, 26.6], [2.12, 20.82, 28.63], [4.24, 19.6, 30.29], [2.12, 18.37, 32.01], [2.12, 20.82, 33.72], [0.0, 19.61, 35.38], [2.1, 18.36, 37.38], [2.11, 20.77, 39.09], [2.69, 18.66, 59.62], [2.7, 13.98, 59.51], [4.17, 20.26, 59.02], [4.2, 12.38, 58.9], [0.71, 16.31, 58.49], [2.83, 10.79, 58.01], [2.08, 17.89, 57.59], [2.05, 14.78, 57.5], [0.57, 19.48, 57.02], [0.56, 13.17, 56.86], [0.21, 16.66, 54.74], [0.21, 10.5, 54.52], [2.97, 15.09, 54.01], [2.95, 12.03, 53.84], [2.17, 19.11, 53.7], [0.04, 13.61, 52.88], [0.83, 17.54, 52.74], [0.86, 9.58, 52.57], [2.34, 16.02, 52.06], [2.33, 11.15, 51.84], [2.44, 18.77, 49.86], [2.44, 13.89, 49.62], [3.91, 20.34, 49.12], [3.95, 12.36, 48.95], [0.49, 16.3, 48.83], [2.61, 10.79, 47.98], [1.82, 17.88, 47.86], [1.8, 14.83, 47.68], [0.32, 19.41, 47.18], [0.32, 13.26, 46.95], [4.15, 16.79, 44.73], [4.14, 10.43, 44.67], [2.67, 15.17, 44.13], [2.64, 12.02, 44.09], [1.9, 19.15, 43.46], [3.99, 13.6, 43.14], [0.5, 17.54, 42.66], [0.52, 9.63, 42.66], [2.0, 15.92, 42.1], [2.01, 11.24, 42.05], [2.69, 7.63, 59.62], [2.7, 2.95, 59.51], [4.17, 9.24, 59.02], [4.2, 1.36, 58.9], [0.71, 5.28, 58.49], [2.83, 21.82, 58.01], [2.08, 6.87, 57.59], [2.05, 3.75, 57.5], [0.57, 8.46, 57.02], [0.56, 2.14, 56.86], [0.21, 5.64, 54.74], [0.21, 21.52, 54.52], [2.97, 4.07, 54.01], [2.95, 1.0, 53.84], [2.17, 8.09, 53.7], [0.04, 2.58, 52.88], [0.83, 6.52, 52.74], [0.86, 20.6, 52.57], [2.34, 4.99, 52.06], [2.33, 0.13, 51.84], [2.44, 7.75, 49.86], [2.44, 2.87, 49.62], [3.91, 9.31, 49.12], [3.95, 1.34, 48.95], [0.49, 5.27, 48.83], [2.61, 21.82, 47.98], [1.82, 6.85, 47.86], [1.8, 3.8, 47.68], [0.32, 8.39, 47.18], [0.32, 2.24, 46.95], [4.17, 5.77, 44.83], [4.16, 21.38, 44.63], [2.69, 4.12, 44.32], [2.67, 0.97, 44.23], [1.89, 8.06, 43.6], [4.05, 2.57, 43.37], [0.55, 6.44, 42.74], [0.55, 20.76, 42.55], [2.04, 4.8, 42.27], [2.04, 0.38, 42.13]], "relaxed_positions_A": [[2.12, 1.23, 7.58], [0.01, 0.0, 9.28], [0.0, 2.45, 11.3], [2.12, 1.22, 12.96], [0.0, 0.0, 14.68], [4.24, 2.45, 16.39], [2.12, 1.22, 18.05], [0.0, 0.0, 20.08], [4.24, 2.45, 21.79], [2.12, 1.22, 24.9], [0.0, 0.0, 26.6], [4.24, 2.45, 28.63], [2.12, 1.22, 30.29], [0.0, 0.0, 32.01], [4.24, 2.45, 33.72], [2.11, 1.22, 35.44], [0.01, 0.02, 37.44], [4.24, 2.44, 39.19], [0.0, 4.9, 7.58], [2.13, 3.68, 9.28], [2.12, 6.13, 11.3], [4.24, 4.9, 12.96], [2.12, 3.67, 14.68], [2.12, 6.12, 16.39], [4.24, 4.9, 18.05], [2.12, 3.67, 20.08], [2.12, 6.12, 21.79], [4.24, 4.9, 24.9], [2.12, 3.67, 26.6], [2.12, 6.12, 28.63], [4.24, 4.9, 30.29], [2.12, 3.67, 32.01], [2.12, 6.12, 33.72], [4.24, 4.88, 35.41], [2.11, 3.68, 37.47], [2.11, 6.17, 39.11], [2.12, 8.58, 7.58], [0.01, 7.35, 9.28], [0.0, 9.8, 11.3], [2.12, 8.57, 12.96], [0.0, 7.35, 14.68], [4.24, 9.8, 16.39], [2.12, 8.57, 18.05], [0.0, 7.35, 20.08], [4.24, 9.8, 21.79], [2.12, 8.57, 24.9], [0.0, 7.35, 26.6], [4.24, 9.8, 28.63], [2.12, 8.57, 30.29], [0.0, 7.35, 32.01], [4.24, 9.8, 33.72], [2.11, 8.57, 35.39], [0.02, 7.38, 37.38], [0.01, 9.8, 39.1], [0.0, 12.25, 7.58], [2.13, 11.03, 9.28], [2.12, 13.48, 11.3], [0.0, 12.25, 12.96], [2.12, 11.02, 14.68], [2.12, 13.47, 16.39], [0.0, 12.25, 18.05], [2.12, 11.02, 20.08], [2.12, 13.47, 21.79], [0.0, 12.25, 24.9], [2.12, 11.02, 26.6], [2.12, 13.47, 28.63], [0.0, 12.25, 30.29], [2.12, 11.02, 32.01], [2.12, 13.47, 33.72], [0.0, 12.24, 35.4], [2.12, 11.06, 37.41], [2.12, 13.47, 39.12], [2.12, 15.93, 7.58], [0.01, 14.7, 9.28], [0.0, 17.15, 11.3], [2.12, 15.92, 12.96], [4.24, 14.7, 14.68], [4.24, 17.15, 16.39], [2.12, 15.92, 18.05], [4.24, 14.7, 20.08], [4.24, 17.15, 21.79], [2.12, 15.92, 24.9], [4.24, 14.7, 26.6], [4.24, 17.15, 28.63], [2.12, 15.92, 30.29], [4.24, 14.7, 32.01], [4.24, 17.15, 33.72], [2.12, 15.9, 35.38], [4.24, 14.7, 37.41], [4.24, 17.14, 39.1], [0.0, 19.6, 7.58], [2.13, 18.38, 9.28], [2.12, 20.83, 11.3], [4.24, 19.6, 12.96], [2.12, 18.37, 14.68], [2.12, 20.82, 16.39], [4.24, 19.6, 18.05], [2.12, 18.37, 20.08], [2.12, 20.82, 21.79], [4.24, 19.6, 24.9], [2.12, 18.37, 26.6], [2.12, 20.82, 28.63], [4.24, 19.6, 30.29], [2.12, 18.37, 32.01], [2.12, 20.82, 33.72], [0.0, 19.6, 35.4], [2.1, 18.37, 37.38], [2.11, 20.76, 39.12], [2.64, 18.59, 59.61], [2.65, 13.92, 59.49], [4.12, 20.2, 59.01], [4.15, 12.32, 58.88], [0.66, 16.25, 58.48], [2.78, 10.73, 57.99], [2.03, 17.83, 57.57], [2.0, 14.71, 57.49], [0.52, 19.42, 57.0], [0.51, 13.1, 56.85], [0.16, 16.6, 54.72], [0.16, 10.44, 54.51], [2.92, 15.03, 54.0], [2.9, 11.97, 53.83], [2.12, 19.05, 53.69], [-0.01, 13.55, 52.86], [0.78, 17.48, 52.72], [0.81, 9.52, 52.56], [2.29, 15.96, 52.05], [2.28, 11.09, 51.83], [2.39, 18.71, 49.84], [2.39, 13.83, 49.61], [3.86, 20.28, 49.11], [3.9, 12.3, 48.93], [0.44, 16.24, 48.81], [2.56, 10.73, 47.97], [1.77, 17.82, 47.85], [1.75, 14.77, 47.67], [0.27, 19.35, 47.16], [0.27, 13.2, 46.94], [4.14, 16.79, 44.72], [4.14, 10.42, 44.67], [2.67, 15.16, 44.12], [2.65, 12.01, 44.09], [1.9, 19.15, 43.48], [3.99, 13.59, 43.12], [0.51, 17.55, 42.66], [0.52, 9.62, 42.66], [2.0, 15.92, 42.09], [2.01, 11.23, 42.05], [2.64, 7.57, 59.61], [2.65, 2.89, 59.49], [4.12, 9.18, 59.01], [4.15, 1.3, 58.88], [0.66, 5.22, 58.48], [2.78, 21.76, 57.99], [2.03, 6.81, 57.57], [2.0, 3.69, 57.49], [0.52, 8.4, 57.0], [0.51, 2.08, 56.85], [0.16, 5.58, 54.72], [0.16, 21.46, 54.51], [2.92, 4.01, 54.0], [2.9, 0.94, 53.83], [2.12, 8.03, 53.69], [-0.01, 2.52, 52.86], [0.78, 6.46, 52.72], [0.81, 20.54, 52.56], [2.29, 4.93, 52.05], [2.28, 0.06, 51.83], [2.39, 7.69, 49.84], [2.39, 2.81, 49.61], [3.86, 9.25, 49.11], [3.9, 1.28, 48.93], [0.44, 5.21, 48.81], [2.56, 21.76, 47.97], [1.77, 6.79, 47.85], [1.75, 3.74, 47.67], [0.27, 8.33, 47.16], [0.27, 2.18, 46.94], [4.16, 5.77, 44.82], [4.16, 21.37, 44.62], [2.7, 4.11, 44.32], [2.68, 0.96, 44.23], [1.89, 8.06, 43.62], [4.04, 2.56, 43.35], [0.56, 6.44, 42.74], [0.56, 20.76, 42.54], [2.05, 4.79, 42.26], [2.05, 0.37, 42.12]], "largest_force_eV_per_A": 0.026}, "run_times": ["structure search with the learned potential PET-MAD and D3 (188 atoms): 266 s on 16 vCPUs (Intel Xeon).", "r²SCAN+rVV10 potentials and edges of a bulk crystal in our DFT code, 2 runs (9 to 20 atoms): 8 to 9 s each on 16 vCPUs (AMD EPYC).", "HSE06 band edges of a bulk crystal in our DFT code, 2 runs (9 to 20 atoms): 17 to 20 s each on 16 vCPUs (AMD EPYC).", "r²SCAN+rVV10 relaxation of a slab in our DFT code, 3 runs (80 to 188 atoms): 182 to 1,135 s each on 16 vCPUs (Intel Xeon).", "r²SCAN+rVV10 single point of a slab in our DFT code (188 atoms): 337 s on 60 vCPUs (Intel Xeon).", "r²SCAN+rVV10 single point of a slab in our DFT code, 2 runs (80 to 108 atoms): 76 to 218 s each on 16 vCPUs (Intel Xeon)."]}